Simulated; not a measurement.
{"formula": "Nb9Pt4Ge", "space_group": "I4/mcm", "property": "Bader charges", "method": {"name": "r²SCAN, with Bader's analysis of the density", "program": "our DFT code", "known_error": "In our tests on over 100 crystals, our DFT code's and VASP's mean charges of an element differed by 0.01 e in the median, and by about 0.3 e at most, in perchlorates, where our DFT code's match a calculation with all the electrons."}, "notes": ["Sites are numbered by element in the order of the structure's list, and are given only where an element's atoms differ by 0.05 e or more.", "A Bader charge is not an oxidation state: in a salt it's usually smaller, and in an alloy it also counts how the atoms share the space.", "Our own script averages the atoms' charges, and gives any maximum of the density on a bond between two like atoms of a non-metal or metalloid to those atoms.", "Electrons between the atoms, as in an electride, count as an atom's unless the density has a maximum there.", "The values leave out spin–orbit coupling."], "values": {"mean_charges_e": {"Nb": 0.77, "Pt": -1.46, "Ge": -1.15}, "charges_of_unlike_sites_e": {"Nb1": 0.96, "Nb2": 0.76, "Nb3": 0.74, "Pt1": -1.24, "Pt2": -1.68}, "mean_basin_volumes_Å3": {"Nb": 15.5, "Pt": 19.9, "Ge": 18.3}}, "structure": {"cell": {"a": 13.489, "c": 5.218}, "sites": [["Nb", "4b", 0, 0.5, 0.25], ["Nb", "16k", 0.0686, 0.2914, 0], ["Nb", "16k", 0.081, 0.8392, 0], ["Pt", "8e", 0.25, 0.25, 0.25], ["Pt", "8h", 0.1261, 0.6261, 0], ["Ge", "4a", 0, 0, 0.25]], "relaxed_in": "r²SCAN", "starting_structure": "a guess, made by putting other elements into another crystal's structure, and relaxing or resizing it with learned potentials"}, "ground_state": {"method": "r²SCAN", "program": "our DFT code", "energy_above_hull_meV_per_atom": 18, "magnetic_order": "none"}, "run_times": {"this_property": ["Our DFT code, r²SCAN single point with Bader charges (28 atoms, 180 k-points): 48 s on 16 vCPUs (Intel Xeon)."]}}